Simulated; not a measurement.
{"material": "P2₁ HfZrO₄(001) [ferroelectric hafnia (100)] on Pca2₁ ZrO₂(100)", "family": "junctions of semiconductors and insulators", "design": {"substrate": "ZrO2 Pca2_1", "film": "HfZrO4 P2_1", "fit": 1}, "method": "One abrupt interface between two stoichiometric slabs in vacuum, at 0 K, with the film strained to the substrate. Indices are on the axes of each space group's standard setting. Each crystal was relaxed beforehand in r²SCAN+rVV10 in VASP. The learned potential PET-MAD ranked its faces and endings, and with D3 chose the arrangement, and but for magnetic metals and some other magnets set the film's thinning and inner displacements and each slab's far face, which DFT holds as they are. r²SCAN+rVV10 in our DFT code (PAW, 480 eV, dipole correction) relaxed up to 6 Å on each side of the interface, and the same atoms of each slab alone, for up to three pairs of endings. The values are those of the pair with the highest work of separation less the cost of its two cuts, which is the potential's less what the bare slabs gain in DFT. Band edges are those of the unstrained bulk crystals in HSE06, plus any spin–orbit shift from r²SCAN in VASP, lined up by the atoms' potentials in each slab's middle, and followed to the interface along any field there.", "check_against_measurements": {"summary": "The valence offsets were compared with published measurements on 103 pairs, whatever face was measured, and the conduction offsets on 40, many of them derived from measured gaps. They were 0.91 and 0.93 eV off (root mean square). Half of the valence offsets were within 0.38 eV, but 19 missed by over 1 eV, and the worst by 3.9 eV. Sorted afterwards, those with a face that is said to be made neutral by a partly filled plane, or with a warning of a field, did no better than predicting no change, and those with a gap of over 6 eV were about 1.2 eV off. The work and the dipole are unchecked. About a fifth of the library was added after this comparison: most of its magnets, ordered alloys and semimetals, every crystal of over 24 atoms, and those with Pr, Nd or a noble gas.", "properties": {"valence offset": {"bar": "missed, with a mean error in a change of 0.92 eV, against a bar of 0.35 and 1.76 for predicting no change", "least_change_taken_as_resolved": "0.95 eV"}, "conduction offset": {"bar": "missed, with a mean error in a change of 0.70 eV, against a bar of 0.35 and 1.42 for predicting no change", "least_change_taken_as_resolved": "0.95 eV"}}}, "warnings": ["Under this face, HfZrO₄'s ordered cell has planes with unlike shares of Hf and Zr, where a random alloy's are alike. So its bare levels and the values belong to this ordering and ending, and needn't be the alloy's.", "HfZrO₄ is a small ordered cell, which stands for a crystal whose mixed atoms are usually disordered. Its gap and band edges may differ from a random one's by a few tenths of an eV.", "Nothing tests how far the two crystals would react in time, or whether this interface could be grown. Other faces, endings or oxygen contents can give very different values."], "caution": "Some of these results are doubtful; see the notes after them.", "substrate": {"formula": "ZrO2", "space_group": "Pca2_1", "lattice_lengths_A": [5.272, 5.064, 5.085], "face": "(100)", "cells_in_the_ending": 1, "outer_planes_before_relaxing": "O, O at 0.5 Å, Zr at 1.1 Å, Zr at 1.4 Å (the cut goes through a plane of O₂, and leaves it partly filled, with O)", "on_the_relaxed_bare_face": "each element's outermost atom lies at a depth of 0.0 Å for O and 0.9 Å for Zr", "hse06_gap_eV": 5.5, "r2scan_rvv10_gap_without_spin_orbit_coupling_eV": 4.39, "spin_orbit_coupling_included": true, "bare_ionisation_energy_eV": 8.54, "bare_electron_affinity_eV": 3.04}, "film": {"formula": "HfZrO4", "space_group": "P2_1", "lattice_lengths_A": [5.039, 5.06, 5.247], "face": "(001)", "cells_in_the_ending": 1, "outer_planes_before_relaxing": "O, O at 0.5 Å, Hf at 1.0 Å, Hf at 1.4 Å (the cut goes through a plane of O₂, and leaves it partly filled, with O)", "on_the_relaxed_bare_face": "each element's outermost atom lies at a depth of 0.0 Å for O, 0.9 Å for Hf and 3.5 Å for Zr", "note": "The lattice lengths are the unstrained crystal's, and the bare levels the strained film's.", "hse06_gap_eV": 5.72, "r2scan_rvv10_gap_without_spin_orbit_coupling_eV": 4.6, "spin_orbit_coupling_included": true, "bare_ionisation_energy_eV": 8.73, "bare_electron_affinity_eV": 3.01}, "fit": "1 cell of HfZrO₄(001) on 1 of ZrO₂(100), with [100] along [010], in 25.8 Å² and 90 atoms; the film is strained by +0.5% and +0.5% in the plane and −0.1% along its normal", "values": {"valence_offset_eV": -0.03, "conduction_offset_eV": 0.19, "work_of_separation_J_per_m2": 3.72, "shortest_distance_across_A": 2.14, "interface_dipole_eV": 0.16, "alignment": "between types I and II, as the two valence edges are nearly level"}, "standard_errors": {"work_of_separation_J_per_m2": 0.05, "valence_offset_eV": 0.01, "conduction_offset_eV": 0.01, "interface_dipole_eV": 0.09, "shortest_distance_across_A": 0.01}, "definitions": {"valence_offset_eV": "The film's valence edge less the substrate's.", "conduction_offset_eV": "The film's conduction edge less the substrate's.", "work_of_separation_J_per_m2": "The energy to part the interface into two relaxed slabs, with the film still strained.", "shortest_distance_across_A": "The shortest distance between an atom of the substrate and one of the film.", "interface_dipole_eV": "How far joining raises the film's levels against the substrate's, from where a common vacuum level puts them.", "standard_errors": "Rough allowances for tied endings, a field in a slab, charge in r²SCAN's bands or a semimetal's gap on the k-mesh. They aren't statistical, and leave out the method's own error."}, "search": ["the learned potential PET-MAD, with D3's dispersion, relaxed 64 placings of 2 pairs of endings, and has a work of separation of 3.66 J/m² for this one", "ZrO₂ ends, before relaxing and in one cell of its face, in O, O at 0.5 Å, Zr at 1.1 Å, Zr at 1.4 Å (the cut goes through a plane of O₂, and leaves it partly filled, with O)", "HfZrO₄ ends, before relaxing and in one cell of its face, in O, O at 0.5 Å, Hf at 1.0 Å, Hf at 1.4 Å (the cut goes through a plane of O₂, and leaves it partly filled, with O)", "HfZrO₄'s indices are on its ordered cell's axes, and its (001) is the (100) face of its parent ferroelectric hafnia", "HfZrO₄ is chiral, and the search may have laid it in either hand"], "other_endings": ["in the same DFT with HfZrO₄ ending in O, O at 0.5 Å, Zr at 1.1 Å, Zr at 1.4 Å (the cut goes through a plane of O₂, and leaves it partly filled, with O), which ranks 0.11 J/m² behind: valence offset −0.05 eV, conduction offset +0.17 eV, dipole −0.01 eV and work of separation 3.62 J/m², with a bare ionisation energy of 8.58 eV for HfZrO₄ and O–Zr nearest across (its joined cell's furthest atom, of Hf, moved 0.02 Å)", "another pair of endings ties with the first, in this ranking or in the potential's alone, so its values could have come first"], "bonding": "shortest distance across 2.14 Å (Hf–O, the film's atom first); contacts within 1.17 times their covalent radii and 0.7 Å of both atoms' shortest: Hf–O 11.6 per nm² at 2.14–2.24 Å, O–Zr 11.6 per nm² at 2.16–2.26 Å", "structure": {"cell_A": [[5.064, 0.0, 0.0], [0.0, 5.085, 0.0], [0.0, 0.0, 53.76]], "symbols": "O O Zr Zr O O O O Zr Zr O O O O Zr Zr O O O O Zr Zr O O O O Zr Zr O O O O Zr Zr O O O O Zr Zr O O O O Zr Zr O O O O Hf Hf O O O O Zr Zr O O O O Hf Hf O O O O Zr Zr O O O O Hf Hf O O O O Zr Zr O O O O Hf Hf O O", "substrate_atoms": 42, "positions_from_the_learned_potential_A": [[0.03, 3.84, 7.43], [2.51, 1.14, 7.61], [1.22, 2.55, 8.38], [3.83, 5.04, 8.54], [2.74, 3.48, 9.23], [0.1, 1.27, 9.49], [0.11, 3.8, 10.03], [2.77, 0.86, 10.36], [3.85, 2.54, 10.98], [1.19, 5.06, 11.26], [2.21, 3.31, 11.86], [4.89, 1.26, 12.28], [4.88, 3.8, 12.6], [2.17, 0.71, 13.07], [1.18, 2.55, 13.61], [3.88, 0.01, 13.93], [2.89, 3.25, 14.47], [0.19, 1.27, 14.99], [0.19, 3.81, 15.18], [2.89, 0.71, 15.71], [3.88, 2.55, 16.24], [1.18, 0.01, 16.57], [2.17, 3.25, 17.1], [4.87, 1.27, 17.63], [4.87, 3.81, 17.81], [2.17, 0.71, 18.34], [1.18, 2.55, 18.88], [3.88, 0.01, 19.2], [2.89, 3.25, 19.74], [0.19, 1.27, 20.26], [0.19, 3.81, 20.45], [2.89, 0.71, 20.98], [3.88, 2.55, 21.51], [1.18, 0.01, 21.83], [2.18, 3.26, 22.37], [4.88, 1.27, 22.9], [4.88, 3.81, 23.08], [2.18, 0.71, 23.6], [1.18, 2.55, 24.14], [3.88, 0.01, 24.47], [2.9, 3.26, 25.0], [0.19, 1.27, 25.53], [5.02, 1.29, 46.33], [2.55, 3.68, 46.16], [3.84, 0.0, 45.38], [1.23, 2.49, 45.24], [2.31, 0.93, 44.53], [4.99, 3.82, 44.27], [4.95, 1.26, 43.73], [2.33, 3.44, 43.42], [1.21, 5.08, 42.81], [3.88, 2.52, 42.5], [2.83, 0.8, 41.92], [0.18, 3.81, 41.52], [0.18, 1.27, 41.19], [2.9, 3.26, 40.72], [3.88, 0.01, 40.18], [1.19, 2.56, 39.86], [2.17, 0.72, 39.32], [4.88, 3.82, 38.79], [4.87, 1.27, 38.6], [2.2, 3.28, 38.1], [1.18, 5.08, 37.57], [3.89, 2.54, 37.23], [2.87, 0.74, 36.7], [0.2, 3.82, 36.19], [0.19, 1.27, 36.01], [2.9, 3.26, 35.48], [3.88, 0.01, 34.94], [1.19, 2.56, 34.62], [2.17, 0.72, 34.08], [4.88, 3.82, 33.55], [4.87, 1.27, 33.36], [2.2, 3.28, 32.85], [1.18, 5.08, 32.33], [3.89, 2.54, 31.99], [2.87, 0.74, 31.46], [0.2, 3.81, 30.95], [0.19, 1.27, 30.77], [2.9, 3.26, 30.24], [3.88, 0.01, 29.7], [1.19, 2.55, 29.38], [2.17, 0.71, 28.84], [4.88, 3.81, 28.32], [4.87, 1.27, 28.13], [2.2, 3.28, 27.62], [1.18, 5.08, 27.09], [3.89, 2.54, 26.75], [2.87, 0.74, 26.23], [0.2, 3.81, 25.72]], "relaxed_positions_A": [[0.03, 3.84, 7.43], [2.51, 1.14, 7.61], [1.22, 2.55, 8.38], [3.83, 5.04, 8.54], [2.74, 3.48, 9.23], [0.1, 1.27, 9.49], [0.11, 3.8, 10.03], [2.77, 0.86, 10.36], [3.85, 2.54, 10.98], [1.19, 5.06, 11.26], [2.21, 3.31, 11.86], [4.89, 1.26, 12.28], [4.88, 3.8, 12.6], [2.17, 0.71, 13.07], [1.18, 2.55, 13.61], [3.88, 0.01, 13.93], [2.89, 3.25, 14.47], [0.19, 1.27, 14.99], [0.19, 3.81, 15.18], [2.89, 0.71, 15.71], [3.88, 2.55, 16.24], [1.18, 0.01, 16.57], [2.17, 3.25, 17.1], [4.87, 1.27, 17.63], [4.87, 3.81, 17.81], [2.17, 0.71, 18.34], [1.18, 2.55, 18.88], [3.88, 0.01, 19.2], [2.89, 3.25, 19.74], [0.19, 1.27, 20.26], [0.19, 3.82, 20.45], [2.89, 0.71, 20.98], [3.89, 2.55, 21.51], [1.18, 0.01, 21.84], [2.18, 3.25, 22.37], [4.87, 1.27, 22.9], [4.88, 3.82, 23.09], [2.18, 0.71, 23.61], [1.19, 2.55, 24.15], [3.88, 0.01, 24.47], [2.9, 3.25, 25.0], [0.19, 1.27, 25.53], [5.02, 1.29, 46.33], [2.55, 3.68, 46.16], [3.84, 0.01, 45.38], [1.23, 2.49, 45.24], [2.3, 0.94, 44.53], [4.99, 3.82, 44.27], [4.94, 1.27, 43.74], [2.33, 3.44, 43.43], [1.21, 5.09, 42.81], [3.87, 2.52, 42.5], [2.83, 0.8, 41.92], [0.18, 3.81, 41.52], [0.17, 1.27, 41.19], [2.9, 3.27, 40.73], [3.88, 0.02, 40.18], [1.18, 2.56, 39.86], [2.16, 0.72, 39.32], [4.88, 3.82, 38.79], [4.87, 1.27, 38.61], [2.2, 3.28, 38.1], [1.17, 5.08, 37.57], [3.89, 2.54, 37.24], [2.87, 0.74, 36.7], [0.2, 3.82, 36.2], [0.19, 1.28, 36.01], [2.9, 3.27, 35.49], [3.88, 0.02, 34.94], [1.19, 2.56, 34.62], [2.17, 0.72, 34.08], [4.88, 3.82, 33.55], [4.87, 1.27, 33.37], [2.2, 3.28, 32.86], [1.18, 5.08, 32.33], [3.89, 2.54, 32.0], [2.87, 0.74, 31.46], [0.2, 3.81, 30.95], [0.19, 1.27, 30.77], [2.9, 3.26, 30.24], [3.88, 0.01, 29.71], [1.19, 2.55, 29.38], [2.17, 0.71, 28.84], [4.88, 3.81, 28.32], [4.87, 1.27, 28.13], [2.2, 3.28, 27.62], [1.18, 5.09, 27.09], [3.89, 2.55, 26.76], [2.87, 0.73, 26.23], [0.2, 3.81, 25.72]], "largest_force_eV_per_A": 0.018}, "notes_on_the_results": {"warnings": ["ZrO₂'s bare levels, and so the dipole, are those of its partly filled plane, and may be far from a real surface's. So may the line-up, where the crystals hardly bond.", "HfZrO₄'s bare levels, and so the dipole, are those of its partly filled plane, and may be far from a real surface's. So may the line-up, where the crystals hardly bond."]}, "run_times": ["structure search with the learned potential PET-MAD and D3 (90 atoms): 216 s on 16 vCPUs (AMD EPYC).", "r²SCAN+rVV10 potentials and edges of a bulk crystal in our DFT code, 2 runs (12 atoms): 8 to 9 s each on 16 vCPUs (AMD EPYC, Intel Xeon).", "HSE06 band edges of a bulk crystal in our DFT code, 2 runs (12 atoms): 8 to 15 s each on 16 vCPUs (AMD EPYC, Intel Xeon).", "r²SCAN+rVV10 relaxation of a slab in our DFT code, 5 runs (42 to 90 atoms): 38 to 221 s each on 16 vCPUs (AMD EPYC, Intel Xeon).", "r²SCAN+rVV10 single point of a slab in our DFT code, 5 runs (42 to 90 atoms): 13 to 112 s each on 16 vCPUs (AMD EPYC, Intel Xeon)."]}